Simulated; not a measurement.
{"material": "F-43m ZnTe(110) on P4₂/mnm ZnF₂(110)", "family": "junctions of semiconductors and insulators", "design": {"substrate": "ZnF2", "film": "ZnTe", "fit": 1}, "method": "One abrupt interface between two stoichiometric slabs in vacuum, at 0 K, with the film strained to the substrate. Indices are on the axes of each space group's standard setting. Each crystal was relaxed beforehand in r²SCAN+rVV10 in VASP. The learned potential PET-MAD ranked its faces and endings, and with D3 chose the arrangement, and but for magnetic metals and some other magnets set the film's thinning and inner displacements and each slab's far face, which DFT holds as they are. r²SCAN+rVV10 in our DFT code (PAW, 480 eV, dipole correction) relaxed up to 6 Å on each side of the interface, and the same atoms of each slab alone, for up to three pairs of endings. The values are those of the pair with the highest work of separation less the cost of its two cuts, which is the potential's less what the bare slabs gain in DFT. Band edges are those of the unstrained bulk crystals in HSE06, plus any spin–orbit shift from r²SCAN in VASP, lined up by the atoms' potentials in each slab's middle, and followed to the interface along any field there.", "check_against_measurements": {"summary": "The valence offsets were compared with published measurements on 103 pairs, whatever face was measured, and the conduction offsets on 40, many of them derived from measured gaps. They were 0.91 and 0.93 eV off (root mean square). Half of the valence offsets were within 0.38 eV, but 19 missed by over 1 eV, and the worst by 3.9 eV. Sorted afterwards, those with a face that is said to be made neutral by a partly filled plane, or with a warning of a field, did no better than predicting no change, and those with a gap of over 6 eV were about 1.2 eV off. The work and the dipole are unchecked. About a fifth of the library was added after this comparison: most of its magnets, ordered alloys and semimetals, every crystal of over 24 atoms, and those with Pr, Nd or a noble gas.", "properties": {"valence offset": {"bar": "missed, with a mean error in a change of 0.92 eV, against a bar of 0.35 and 1.76 for predicting no change", "least_change_taken_as_resolved": "0.95 eV"}, "conduction offset": {"bar": "missed, with a mean error in a change of 0.70 eV, against a bar of 0.35 and 1.42 for predicting no change", "least_change_taken_as_resolved": "0.95 eV"}}}, "known_limit": "Our DFT code often warns that a k-mesh, which is shifted off Γ, lacks the crystal's symmetry. For 107 bulk crystals with that warning, the HSE06 gaps were within 0.1 eV of VASP's. Its effect on the slabs is untested.", "warnings": ["Nothing tests how far the two crystals would react in time, or whether this interface could be grown. Other faces, endings or oxygen contents can give very different values."], "substrate": {"formula": "ZnF2", "space_group": "P4_2/mnm", "lattice_lengths_A": [4.683, 4.683, 3.132], "face": "(110)", "cells_in_the_ending": 1, "outer_planes_before_relaxing": "F, Zn₂F₂ at 1.3 Å, F at 2.6 Å", "on_the_relaxed_bare_face": "each element's outermost atom lies at a depth of 0.0 Å for F and 1.1 Å for Zn", "hse06_gap_eV": 6.15, "r2scan_rvv10_gap_without_spin_orbit_coupling_eV": 4.2, "spin_orbit_coupling_included": true, "bare_ionisation_energy_eV": 10.36, "bare_electron_affinity_eV": 4.21}, "film": {"formula": "ZnTe", "space_group": "F-43m", "lattice_lengths_A": [6.085, 6.085, 6.085], "face": "(110)", "cells_in_the_ending": 1, "outer_planes_before_relaxing": "ZnTe, ZnTe at 2.2 Å", "on_the_relaxed_bare_face": "each element's outermost atom lies at a depth of 0.0 Å for Te and 0.7 Å for Zn", "note": "The lattice lengths are the unstrained crystal's, and the bare levels the strained film's.", "hse06_gap_eV": 2.03, "r2scan_rvv10_gap_without_spin_orbit_coupling_eV": 1.83, "spin_orbit_coupling_included": true, "bare_ionisation_energy_eV": 5.38, "bare_electron_affinity_eV": 3.35}, "fit": "3 cells of ZnTe(110) on 4 of ZnF₂(110), with [001] along [001], in 83.0 Å² and 198 atoms; the film is strained by +2.9% and +2.6% in the plane and −1.7% along its normal", "values": {"valence_offset_eV": 4.57, "conduction_offset_eV": 0.45, "work_of_separation_J_per_m2": 0.31, "shortest_distance_across_A": 2.13, "interface_dipole_eV": -0.4, "alignment": "staggered (type II), with the lower conduction edge in ZnF₂ and the higher valence edge in ZnTe"}, "standard_errors": {}, "definitions": {"valence_offset_eV": "The film's valence edge less the substrate's.", "conduction_offset_eV": "The film's conduction edge less the substrate's.", "work_of_separation_J_per_m2": "The energy to part the interface into two relaxed slabs, with the film still strained.", "shortest_distance_across_A": "The shortest distance between an atom of the substrate and one of the film.", "interface_dipole_eV": "How far joining raises the film's levels against the substrate's, from where a common vacuum level puts them."}, "search": ["the learned potential PET-MAD, with D3's dispersion, relaxed 32 placings, and has a work of separation of 0.36 J/m² for this one", "ZnF₂ ends, before relaxing and in one cell of its face, in F, Zn₂F₂ at 1.3 Å, F at 2.6 Å", "ZnTe ends, before relaxing and in one cell of its face, in ZnTe, ZnTe at 2.2 Å"], "other_endings": [], "bonding": "shortest distance across 2.13 Å (Zn–F, the film's atom first); contacts within 1.17 times their covalent radii and 0.7 Å of both atoms' shortest: Te–Zn 1.2 per nm² at 2.82 Å", "structure": {"cell_A": [[6.264, 0.0, 0.0], [0.0, 13.245, 0.0], [0.0, 0.0, 51.2]], "symbols": "F Zn Zn F F F F Zn Zn F F F F Zn Zn F F F F Zn Zn F F F F Zn Zn F F F F Zn Zn F F F F Zn Zn F F F F Zn Zn F F F F Zn Zn F F F F Zn Zn F F F F Zn Zn F F F F Zn Zn F F F F Zn Zn F F F F Zn Zn F F F F Zn Zn F F F F Zn Zn F F F F Zn Zn F F F F Zn Zn F F F F Zn Zn F F F F Zn Zn F F F F Zn Zn F F F F Zn Zn F F F F Zn Zn F F F F Zn Zn F F F Zn Te Zn Te Zn Te Zn Te Zn Te Zn Te Zn Te Zn Te Zn Te Zn Te Zn Te Zn Te Zn Te Zn Te Zn Te Zn Te Zn Te Zn Te Zn Te Zn Te Zn Te Zn Te Zn Te Zn Te Zn Te Zn Te Zn Te", "substrate_atoms": 144, "positions_from_the_learned_potential_A": [[0.0, 13.24, 6.55], [0.0, 3.31, 7.92], [1.57, 0.0, 7.69], [1.57, 2.09, 7.71], [1.57, 4.54, 7.72], [6.26, 0.01, 9.12], [0.0, 3.31, 9.89], [0.0, 13.24, 11.12], [1.57, 3.31, 11.2], [1.57, 5.31, 11.16], [1.57, 1.31, 11.17], [0.0, 3.31, 12.47], [0.0, 0.0, 13.16], [0.0, 3.31, 14.47], [1.57, 0.0, 14.47], [1.57, 2.01, 14.47], [1.57, 4.62, 14.47], [0.0, 0.0, 15.78], [0.0, 3.31, 16.48], [0.0, 0.0, 17.78], [1.57, 3.31, 17.78], [1.57, 5.32, 17.78], [1.57, 1.31, 17.78], [0.0, 3.31, 19.09], [0.0, 0.0, 19.79], [0.0, 3.31, 21.09], [1.59, 13.24, 21.05], [1.56, 2.03, 21.15], [1.55, 4.63, 21.09], [0.02, 13.24, 22.28], [0.03, 3.43, 23.19], [0.01, 0.0, 24.21], [1.55, 3.27, 24.49], [1.56, 5.37, 24.7], [1.53, 1.23, 24.45], [6.2, 3.01, 25.8], [0.0, 6.62, 6.55], [0.0, 9.94, 7.92], [1.57, 6.63, 7.69], [1.57, 8.71, 7.71], [1.57, 11.16, 7.72], [6.26, 6.63, 9.12], [0.0, 9.93, 9.89], [0.0, 6.62, 11.12], [1.57, 9.93, 11.2], [1.57, 11.94, 11.16], [1.57, 7.93, 11.17], [0.0, 9.93, 12.47], [0.0, 6.62, 13.16], [0.0, 9.93, 14.47], [1.57, 6.62, 14.47], [1.57, 8.63, 14.47], [1.57, 11.24, 14.47], [0.0, 6.62, 15.78], [0.0, 9.93, 16.48], [0.0, 6.62, 17.78], [1.57, 9.93, 17.78], [1.57, 11.94, 17.78], [1.57, 7.93, 17.78], [0.0, 9.93, 19.09], [0.0, 6.62, 19.79], [0.0, 9.93, 21.09], [1.57, 6.62, 21.04], [1.55, 8.61, 21.1], [1.56, 11.22, 21.15], [0.01, 6.62, 22.4], [0.02, 9.82, 23.18], [0.02, 6.62, 24.33], [1.55, 9.97, 24.49], [1.53, 12.01, 24.45], [1.56, 7.88, 24.7], [6.2, 10.24, 25.8], [3.13, 13.24, 6.55], [3.14, 3.31, 7.92], [4.7, 0.0, 7.69], [4.7, 2.09, 7.71], [4.7, 4.54, 7.72], [3.13, 0.01, 9.12], [3.13, 3.31, 9.89], [3.13, 13.24, 11.12], [4.7, 3.31, 11.2], [4.7, 5.31, 11.16], [4.7, 1.31, 11.17], [3.13, 3.31, 12.47], [3.13, 0.0, 13.16], [3.13, 3.31, 14.47], [4.7, 0.0, 14.47], [4.7, 2.01, 14.47], [4.7, 4.62, 14.47], [3.13, 0.0, 15.78], [3.13, 3.31, 16.48], [3.13, 0.0, 17.78], [4.7, 3.31, 17.78], [4.7, 5.32, 17.78], [4.7, 1.31, 17.78], [3.13, 3.31, 19.09], [3.13, 0.0, 19.79], [3.12, 3.33, 21.08], [4.67, 13.24, 21.07], [4.7, 2.03, 21.17], [4.71, 4.63, 21.13], [3.11, 13.25, 22.43], [3.09, 3.47, 23.09], [3.16, 13.24, 24.51], [4.66, 3.29, 24.37], [4.73, 5.37, 24.55], [4.76, 1.27, 24.25], [3.13, 2.97, 25.57], [3.13, 6.62, 6.55], [3.14, 9.94, 7.92], [4.7, 6.63, 7.69], [4.7, 8.71, 7.71], [4.7, 11.16, 7.72], [3.13, 6.63, 9.12], [3.13, 9.93, 9.89], [3.13, 6.62, 11.12], [4.7, 9.93, 11.2], [4.7, 11.94, 11.16], [4.7, 7.93, 11.17], [3.13, 9.93, 12.47], [3.13, 6.62, 13.16], [3.13, 9.93, 14.47], [4.7, 6.62, 14.47], [4.7, 8.63, 14.47], [4.7, 11.24, 14.47], [3.13, 6.62, 15.78], [3.13, 9.93, 16.48], [3.13, 6.62, 17.78], [4.7, 9.93, 17.78], [4.7, 11.94, 17.78], [4.7, 7.93, 17.78], [3.13, 9.93, 19.09], [3.13, 6.62, 19.79], [3.12, 9.92, 21.08], [4.69, 6.62, 21.05], [4.71, 8.61, 21.13], [4.7, 11.22, 21.17], [3.12, 6.62, 22.45], [3.09, 9.78, 23.09], [3.14, 6.62, 24.41], [4.66, 9.96, 24.37], [4.76, 11.98, 24.25], [4.73, 7.88, 24.55], [3.13, 10.28, 25.56], [5.22, 2.21, 43.95], [4.02, 4.42, 44.65], [2.56, 4.42, 42.46], [1.04, 2.21, 42.39], [5.68, 2.21, 40.27], [4.15, 4.41, 40.3], [2.56, 4.41, 38.18], [1.03, 2.2, 38.18], [5.69, 2.2, 36.06], [4.16, 4.41, 36.06], [2.56, 4.41, 33.94], [1.03, 2.2, 33.94], [5.72, 2.15, 31.76], [4.18, 4.37, 31.89], [2.53, 4.33, 29.79], [0.99, 2.18, 29.58], [5.41, 2.39, 27.61], [4.06, 4.62, 27.75], [5.22, 6.63, 43.95], [4.02, 8.84, 44.65], [2.56, 8.84, 42.46], [1.04, 6.63, 42.39], [5.68, 6.62, 40.27], [4.15, 8.83, 40.3], [2.56, 8.82, 38.18], [1.03, 6.62, 38.18], [5.69, 6.61, 36.06], [4.16, 8.82, 36.06], [2.56, 8.82, 33.94], [1.03, 6.62, 33.94], [5.62, 6.62, 31.9], [4.18, 8.88, 31.89], [2.53, 8.92, 29.8], [1.16, 6.63, 29.98], [5.34, 6.63, 28.56], [4.05, 8.63, 27.74], [5.22, 11.04, 43.95], [4.02, 0.01, 44.65], [2.56, 0.01, 42.46], [1.04, 11.04, 42.39], [5.68, 11.04, 40.27], [4.15, 13.24, 40.3], [2.56, 13.24, 38.18], [1.03, 11.03, 38.18], [5.69, 11.03, 36.06], [4.16, 13.24, 36.06], [2.56, 13.24, 33.94], [1.03, 11.03, 33.94], [5.72, 11.09, 31.76], [4.11, 13.24, 31.75], [2.58, 0.0, 29.5], [0.99, 11.07, 29.58], [5.41, 10.87, 27.61], [4.11, 0.0, 27.28]], "relaxed_positions_A": [[0.0, 13.24, 6.55], [0.0, 3.31, 7.92], [1.57, 0.0, 7.69], [1.57, 2.09, 7.71], [1.57, 4.54, 7.72], [6.26, 0.01, 9.12], [0.0, 3.31, 9.89], [0.0, 13.24, 11.12], [1.57, 3.31, 11.2], [1.57, 5.31, 11.16], [1.57, 1.31, 11.17], [0.0, 3.31, 12.47], [0.0, 0.0, 13.16], [0.0, 3.31, 14.47], [1.57, 0.0, 14.47], [1.57, 2.01, 14.47], [1.57, 4.62, 14.47], [0.0, 0.0, 15.78], [0.0, 3.31, 16.48], [0.0, 0.0, 17.78], [1.57, 3.31, 17.78], [1.57, 5.32, 17.78], [1.57, 1.31, 17.78], [0.0, 3.31, 19.09], [0.0, 0.0, 19.79], [-0.0, 3.31, 21.11], [1.59, 13.25, 21.07], [1.56, 2.03, 21.11], [1.55, 4.64, 21.06], [0.02, 13.25, 22.28], [0.01, 3.43, 23.14], [-0.02, 0.0, 24.23], [1.53, 3.26, 24.48], [1.55, 5.36, 24.66], [1.51, 1.23, 24.4], [6.21, 3.04, 25.75], [0.0, 6.62, 6.55], [0.0, 9.94, 7.92], [1.57, 6.63, 7.69], [1.57, 8.71, 7.71], [1.57, 11.16, 7.72], [6.26, 6.63, 9.12], [0.0, 9.93, 9.89], [0.0, 6.62, 11.12], [1.57, 9.93, 11.2], [1.57, 11.94, 11.16], [1.57, 7.93, 11.17], [0.0, 9.93, 12.47], [0.0, 6.62, 13.16], [0.0, 9.93, 14.47], [1.57, 6.62, 14.47], [1.57, 8.63, 14.47], [1.57, 11.24, 14.47], [0.0, 6.62, 15.78], [0.0, 9.93, 16.48], [0.0, 6.62, 17.78], [1.57, 9.93, 17.78], [1.57, 11.94, 17.78], [1.57, 7.93, 17.78], [0.0, 9.93, 19.09], [0.0, 6.62, 19.79], [-0.0, 9.93, 21.11], [1.57, 6.62, 21.06], [1.55, 8.61, 21.06], [1.56, 11.22, 21.11], [0.02, 6.62, 22.39], [0.01, 9.82, 23.14], [0.02, 6.62, 24.33], [1.53, 9.98, 24.48], [1.51, 12.02, 24.4], [1.55, 7.88, 24.66], [6.21, 10.21, 25.74], [3.13, 13.24, 6.55], [3.14, 3.31, 7.92], [4.7, 0.0, 7.69], [4.7, 2.09, 7.71], [4.7, 4.54, 7.72], [3.13, 0.01, 9.12], [3.13, 3.31, 9.89], [3.13, 13.24, 11.12], [4.7, 3.31, 11.2], [4.7, 5.31, 11.16], [4.7, 1.31, 11.17], [3.13, 3.31, 12.47], [3.13, 0.0, 13.16], [3.13, 3.31, 14.47], [4.7, 0.0, 14.47], [4.7, 2.01, 14.47], [4.7, 4.62, 14.47], [3.13, 0.0, 15.78], [3.13, 3.31, 16.48], [3.13, 0.0, 17.78], [4.7, 3.31, 17.78], [4.7, 5.32, 17.78], [4.7, 1.31, 17.78], [3.13, 3.31, 19.09], [3.13, 0.0, 19.79], [3.13, 3.33, 21.1], [4.66, 13.25, 21.11], [4.7, 2.03, 21.12], [4.71, 4.64, 21.09], [3.1, 13.24, 22.42], [3.09, 3.48, 23.08], [3.16, 13.24, 24.6], [4.66, 3.28, 24.4], [4.73, 5.36, 24.5], [4.74, 1.28, 24.18], [3.1, 2.92, 25.53], [3.13, 6.62, 6.55], [3.14, 9.94, 7.92], [4.7, 6.63, 7.69], [4.7, 8.71, 7.71], [4.7, 11.16, 7.72], [3.13, 6.63, 9.12], [3.13, 9.93, 9.89], [3.13, 6.62, 11.12], [4.7, 9.93, 11.2], [4.7, 11.94, 11.16], [4.7, 7.93, 11.17], [3.13, 9.93, 12.47], [3.13, 6.62, 13.16], [3.13, 9.93, 14.47], [4.7, 6.62, 14.47], [4.7, 8.63, 14.47], [4.7, 11.24, 14.47], [3.13, 6.62, 15.78], [3.13, 9.93, 16.48], [3.13, 6.62, 17.78], [4.7, 9.93, 17.78], [4.7, 11.94, 17.78], [4.7, 7.93, 17.78], [3.13, 9.93, 19.09], [3.13, 6.62, 19.79], [3.13, 9.92, 21.1], [4.69, 6.62, 21.08], [4.71, 8.61, 21.09], [4.7, 11.22, 21.12], [3.11, 6.62, 22.44], [3.09, 9.77, 23.07], [3.14, 6.62, 24.43], [4.66, 9.96, 24.4], [4.74, 11.97, 24.18], [4.73, 7.88, 24.5], [3.1, 10.33, 25.53], [5.22, 2.22, 43.91], [4.02, 4.43, 44.6], [2.56, 4.43, 42.41], [1.04, 2.22, 42.34], [5.68, 2.21, 40.22], [4.15, 4.42, 40.25], [2.56, 4.41, 38.13], [1.03, 2.21, 38.13], [5.69, 2.21, 36.01], [4.16, 4.41, 36.01], [2.56, 4.41, 33.9], [1.03, 2.21, 33.9], [5.73, 2.15, 31.73], [4.19, 4.36, 31.83], [2.56, 4.35, 29.75], [1.02, 2.18, 29.54], [5.43, 2.41, 27.63], [4.04, 4.62, 27.65], [5.22, 6.64, 43.91], [4.02, 8.84, 44.6], [2.56, 8.84, 42.41], [1.04, 6.64, 42.34], [5.68, 6.63, 40.22], [4.15, 8.84, 40.25], [2.56, 8.83, 38.13], [1.03, 6.62, 38.13], [5.69, 6.62, 36.01], [4.16, 8.83, 36.01], [2.56, 8.83, 33.9], [1.03, 6.62, 33.9], [5.63, 6.62, 31.85], [4.19, 8.88, 31.83], [2.55, 8.9, 29.75], [1.16, 6.62, 29.9], [5.37, 6.62, 28.46], [4.04, 8.63, 27.65], [5.22, 11.05, 43.91], [4.02, 0.01, 44.6], [2.56, 0.01, 42.41], [1.04, 11.05, 42.34], [5.68, 11.04, 40.22], [4.15, 13.25, 40.25], [2.56, 13.24, 38.13], [1.03, 11.04, 38.13], [5.69, 11.04, 36.01], [4.16, 13.24, 36.01], [2.56, 13.24, 33.9], [1.03, 11.04, 33.9], [5.73, 11.09, 31.73], [4.12, 13.25, 31.68], [2.59, -0.0, 29.45], [1.02, 11.06, 29.54], [5.43, 10.84, 27.63], [4.18, -0.0, 27.23]], "largest_force_eV_per_A": 0.04}, "run_times": ["structure search with the learned potential PET-MAD and D3 (198 atoms): 611 s on 16 vCPUs (AMD EPYC).", "r²SCAN+rVV10 potentials and edges of a bulk crystal in our DFT code, 2 runs (2 to 6 atoms): 4 to 5 s each on 16 vCPUs (AMD EPYC).", "HSE06 band edges of a bulk crystal in our DFT code, 2 runs (2 to 6 atoms): 7 to 26 s each on 16 vCPUs (AMD EPYC, Intel Xeon).", "r²SCAN+rVV10 relaxation of a slab in our DFT code, 3 runs (54 to 198 atoms): 50 to 1,385 s each on 16 vCPUs (Intel Xeon).", "r²SCAN+rVV10 single point of a slab in our DFT code, 3 runs (54 to 198 atoms): 40 to 245 s each on 16 vCPUs (Intel Xeon)."]}